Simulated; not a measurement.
{"title": "Diffusion of Mo through ordered Ti₂CN, as an interstitial", "series": ["Guests in ordered Ti₂CN, between the sites", "Mo in conducting nitrides, between the sites"], "method": "Plane-wave PAW DFT in our DFT code, in a neutral periodic cell of the ideal crystal, of fixed size, at 0 K, with no zero-point energy or spin–orbit coupling. The learned potential PET-OMat-S 1.0 proposed starting structures, and gives none of the values. r²SCAN relaxed them with quicker settings: a 2×2×2 k-mesh, a smearing of 0.2 eV, coarser grids, larger cores for a host's late metals, and plane waves that fade out around 390 eV. r²SCAN's energies are single points at those structures, on a 6×6×6 mesh (interpolated from a coarser one) with that cutoff at 510 eV and a search for lower electronic and magnetic states, and are extrapolated from a smearing of 0.1 eV to none. PBEsol, RPBE and optB86b-vdW gave single points on the coarse mesh, with spin only where r²SCAN has moments and with those structures stretched to each one's own lattice, and take r²SCAN's correction for the mesh. HSE06 did likewise at r²SCAN's lattice, for r²SCAN's lowest form and highest saddle alone, though a hybrid on so coarse a mesh is unreliable in a conductor.", "search": "The potential found 29 forms and tried 102 paths between them. r²SCAN then made 24 relaxations, screened the saddles that could matter by single points, and made 12 climbing-image elastic bands, from bent starts. No saddle's vibrations were calculated. The search lets the guest push out a host atom that stays near, but adds no other defect to the ideal crystal. This is diffusion through the perfect lattice, while in a real film grain boundaries are often much faster.", "definitions": "The migration barrier is the highest saddle of the lowest path found on which the guest can travel without end, over the defect's lowest form. The highest saddle over the guest's own element is the solution energy plus the barrier. The guest comes from body-centred cubic Mo. The host's formation energy takes its carbon from diamond. A relaxation volume is by how much the defect would swell the crystal at a fixed shape (which the bulk modulus also assumes), and directions are on the conventional cell's three axes.", "known_errors": "Interstitials' barriers in compounds haven't been checked against measurements. In tests, a final mesh 1.6 times as dense moved 9 barriers by 0.01 eV on average (0.4% of their size, and 0.03 eV at most), and 21 vacancies' formation energies by 0.03 eV on average (1.4% of their size, and 0.13 eV at most). Cells of twice the size moved 14 barriers by 0.09 eV on average (3.0% of their size, and 0.39 eV at most), and 12 vacancies' formation energies by 0.07 eV on average (2.3% of their size, and 0.29 eV at most). VASP in our DFT code's place moved 7 barriers by 0.01 eV on average (0.3% of their size, and 0.02 eV at most), and 4 vacancies' formation energies by 0.01 eV on average (0.3% of their size, and 0.02 eV at most). The search can miss a lower path or form. Of 53 routes that a test searched again, twice as hard and with other potentials, 4 ended with a saddle or a resting form over 0.1 eV lower, and 2 with one that much higher, by up to 23% of the barrier. ", "host": {"name": "ordered Ti₂CN", "structure": "rock salt with C and N in the γ-LiFeO₂ order, as a model of the random alloy", "space_group": "I4_1/amd (141)", "r²SCAN lattice constants, Å": [4.272, 4.272, 8.582], "r²SCAN bulk modulus, GPa": 280, "supercell": "128 sites, at least 12.08 Å from their images", "formation energy, eV per atom": {"r²SCAN": -1.54, "PBEsol": -1.47, "RPBE": -1.24, "optB86b-vdW": -1.49}, "r²SCAN mean Bader charges, e": {"Ti": 1.83, "C": -1.9, "N": -1.76}}, "values": {"migration barrier, eV": {"r²SCAN": 1.14, "PBEsol": 1.12, "RPBE": 1.1, "optB86b-vdW": 1.11, "HSE06": 1.14}, "solution energy, eV": {"r²SCAN": 9.97, "PBEsol": 9.73, "RPBE": 9.23, "optB86b-vdW": 9.62}, "highest saddle over the guest's own element, eV": {"r²SCAN": 11.12, "PBEsol": 10.85, "RPBE": 10.33, "optB86b-vdW": 10.73}, "directions": "That barrier is for travel within the (0 0 1) plane or any equivalent.", "migration barrier in all three dimensions, eV": {"r²SCAN": 1.25, "PBEsol": 1.24, "RPBE": 1.23, "optB86b-vdW": 1.17}, "agreement": "r²SCAN, PBEsol, RPBE and optB86b-vdW put the migration barrier from 1.10 to 1.14 eV, a spread of 4% of r²SCAN's value."}, "rates": {"about": "Each is log₁₀ of a rate in s⁻¹, as ν exp(−E/kT) with that functional's energy. ν is 4 THz, the frequency in a sine-shaped well of the limiting hop's r²SCAN height, length and mass. That leaves out the entropy and the number of equivalent hops, which can add two or more decades, and an error of 0.1 eV is 0.75 decades at 400 °C.", "one interstitial's passages over the highest saddle": {"100 °C": {"r²SCAN": -2.9, "PBEsol": -2.5, "RPBE": -2.3, "optB86b-vdW": -2.3}, "400 °C": {"r²SCAN": 4.0, "PBEsol": 4.2, "RPBE": 4.4, "optB86b-vdW": 4.3}, "800 °C": {"r²SCAN": 7.2, "PBEsol": 7.3, "RPBE": 7.4, "optB86b-vdW": 7.4}}}, "the lowest form, in r²SCAN": {"form": "The guest lies off the sites, 0.92 Å from the nearest. Empty or shared site: Ti (0.9 Å from the guest). An atom of Ti (2.1 Å from the guest) lies off the sites, 1.85 Å from an atom of N.", "guest's nearest atoms' distances, Å": {"N": [1.91], "C": [1.92, 2.17, 2.17], "Ti": [2.06, 2.38]}, "guest's Bader charge, e": 0.91, "guest's Bader volume, Å³": 11.4, "guest's moment, μB": 0.0, "relaxation volume, Å³": 25.1, "atoms around the guest (x y z from it, Å)": "N 0.00 -1.76 0.74; C 0.00 0.70 -1.78; Ti 0.00 1.49 1.43; C -1.96 0.67 0.65; C 1.96 0.67 0.65; Ti 0.00 -1.63 -1.74; Ti 2.14 0.70 -1.57; Ti -2.14 0.70 -1.57; Ti -2.17 -1.53 0.71; Ti 2.17 -1.53 0.71; N 2.13 -1.50 -1.54; N -2.13 -1.50 -1.54; N 0.00 0.61 3.09; N 0.00 3.14 0.58; Ti 0.00 -1.50 2.85; Ti 0.00 2.83 -1.54"}, "the highest saddle, in r²SCAN": {"on a hop in which": "the guest moves 1.81 Å and an atom of Ti moves 1.06 Å", "guest's nearest atoms' distances, Å": {"N": [1.85, 2.27], "C": [2.03, 2.09], "Ti": [2.18, 2.25, 2.38]}, "guest's Bader charge, e": 0.88, "guest's Bader volume, Å³": 11.3, "guest's moment, μB": 0.0, "relaxation volume, Å³": 26.8, "atoms around the guest (x y z from it, Å)": "N -0.77 1.33 -1.02; C -0.54 -1.15 1.59; C 1.56 -1.17 -0.73; Ti -0.64 -1.72 -1.18; Ti -0.69 1.14 1.82; N 1.54 0.95 1.37; Ti 1.90 1.13 -0.87; Ti 1.69 -1.27 1.54; C -2.63 -1.17 -0.77; Ti -2.73 1.01 -0.80; Ti -0.54 1.03 -2.97; Ti -2.65 -1.15 1.39; N -2.69 1.01 1.46; N -0.54 -1.15 -3.02; Ti -0.55 3.23 -0.73; C 1.62 0.99 -2.91"}, "path": {"about": "Energies here are r²SCAN's with the quicker settings, over form A, which is the lowest with the final ones. These hops can be repeated without end, and each round advances the guest by 2.14 Å along [1 0 0] on average.", "forms": {"A": {"energy, eV": 0.0, "form": "The guest lies off the sites, 0.92 Å from the nearest. Empty or shared site: Ti (0.9 Å from the guest). An atom of Ti (2.1 Å from the guest) lies off the sites, 1.85 Å from an atom of N."}, "B": {"energy, eV": 0.37, "form": "The guest lies off the sites, 1.13 Å from the nearest. Empty or shared site: Ti (1.1 Å from the guest). An atom of Ti (2.1 Å from the guest) lies off the sites, 1.86 Å from an atom of N."}}, "hops": [{"from": "A", "to": "B", "in which": "the guest moves 1.81 Å and an atom of Ti moves 1.06 Å", "top, eV": 1.19}, {"from": "B", "to": "B", "in which": "the guest moves 0.79 Å", "top, eV": 1.01}, {"from": "B", "to": "A", "in which": "the guest moves 1.81 Å and an atom of Ti moves 1.06 Å", "top, eV": 1.19}]}, "run_times": ["r²SCAN relaxation of the perfect supercell, in our DFT code (128 atoms): 63 s on 16 vCPUs (AMD EPYC).", "r²SCAN single points at the full cutoff, on the fine mesh with a search for lower electronic states, and on the coarse mesh, in our DFT code, 4 runs (128 to 129 atoms): 909 to 1,153 s each on 16 vCPUs (AMD EPYC).", "single points in PBEsol, RPBE, optB86b-vdW, in our DFT code, 2 runs (128 to 129 atoms): 143 to 674 s each on 8 vCPUs (AMD EPYC).", "relaxations of a reference crystal or molecule in each functional, in our DFT code, 10 runs (1 to 8 atoms): 5 to 119 s each on 8 vCPUs (AMD EPYC).", "a search for forms and paths with the learned potential PET-OMat-S 1.0, which only proposes structures (129 atoms): 1,967 s on 8 vCPUs (AMD EPYC).", "a stretch of the search for the lowest path, which is many r²SCAN relaxations and elastic bands, in our DFT code, 3 runs (129 atoms): 2,115 to 3,192 s each on 16 vCPUs (AMD EPYC).", "r²SCAN single points at the full cutoff, on the fine mesh with a search for lower electronic states, and on the coarse mesh, in our DFT code, 2 runs (129 atoms): 775 to 803 s each on 32 vCPUs (Intel Xeon).", "single points in HSE06, in our DFT code (129 atoms): 50 s on one H200."]}